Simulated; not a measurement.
{"material": "R-3m RbYS₂(10-11) on Pmc2₁ ScAlN₂(010) [wurtzite (10-10)]", "family": "junctions of semiconductors and insulators", "design": {"substrate": "ScAlN2", "film": "RbYS2", "fit": 1}, "method": "One abrupt interface between two stoichiometric slabs in vacuum, at 0 K, with the film strained to the substrate. Indices are on the axes of each space group's standard setting. Each crystal was relaxed beforehand in r²SCAN+rVV10 in VASP. The learned potential PET-MAD ranked its faces and endings, and with D3 chose the arrangement, and but for magnetic metals and some other magnets set the film's thinning and inner displacements and each slab's far face, which DFT holds as they are. r²SCAN+rVV10 in our DFT code (PAW, 480 eV, dipole correction) relaxed up to 6 Å on each side of the interface, and the same atoms of each slab alone, for up to three pairs of endings. The values are those of the pair with the highest work of separation less the cost of its two cuts, which is the potential's less what the bare slabs gain in DFT. Band edges are those of the unstrained bulk crystals in HSE06, plus any spin–orbit shift from r²SCAN in VASP, lined up by the atoms' potentials in each slab's middle, and followed to the interface along any field there.", "check_against_measurements": {"summary": "The valence offsets were compared with published measurements on 103 pairs, whatever face was measured, and the conduction offsets on 40, many of them derived from measured gaps. They were 0.91 and 0.93 eV off (root mean square). Half of the valence offsets were within 0.38 eV, but 19 missed by over 1 eV, and the worst by 3.9 eV. Sorted afterwards, those with a face that is said to be made neutral by a partly filled plane, or with a warning of a field, did no better than predicting no change, and those with a gap of over 6 eV were about 1.2 eV off. The work and the dipole are unchecked. About a fifth of the library was added after this comparison: most of its magnets, ordered alloys and semimetals, every crystal of over 24 atoms, and those with Pr, Nd or a noble gas.", "properties": {"valence offset": {"bar": "missed, with a mean error in a change of 0.92 eV, against a bar of 0.35 and 1.76 for predicting no change", "least_change_taken_as_resolved": "0.95 eV"}, "conduction offset": {"bar": "missed, with a mean error in a change of 0.70 eV, against a bar of 0.35 and 1.42 for predicting no change", "least_change_taken_as_resolved": "0.95 eV"}}}, "known_limit": "Our DFT code often warns that a k-mesh, which is shifted off Γ, lacks the crystal's symmetry. For 107 bulk crystals with that warning, the HSE06 gaps were within 0.1 eV of VASP's. Its effect on the slabs is untested.", "warnings": ["Under this face, ScAlN₂'s ordered cell has planes with unlike shares of Sc and Al, where a random alloy's are alike. So its bare levels and the values belong to this ordering and ending, and needn't be the alloy's.", "ScAlN₂ is a small ordered cell, which stands for a crystal whose mixed atoms are usually disordered. Its gap and band edges may differ from a random one's by a few tenths of an eV.", "Nothing tests how far the two crystals would react in time, or whether this interface could be grown. Other faces, endings or oxygen contents can give very different values."], "caution": "Some of these results are doubtful; see the notes after them.", "substrate": {"formula": "ScAlN2", "space_group": "Pmc2_1", "lattice_lengths_A": [3.322, 5.916, 4.934], "face": "(010)", "cells_in_the_ending": 1, "outer_planes_before_relaxing": "ScN, AlN at 1.0 Å, AlN at 2.8 Å", "on_the_relaxed_bare_face": "each element's outermost atom lies at a depth of 0.0 Å for Sc, 0.0 Å for N and 0.9 Å for Al", "hse06_gap_eV": 4.21, "r2scan_rvv10_gap_without_spin_orbit_coupling_eV": 3.37, "spin_orbit_coupling_included": false, "bare_ionisation_energy_eV": 4.51, "bare_electron_affinity_eV": 0.3}, "film": {"formula": "RbYS2", "space_group": "R-3m", "lattice_lengths_A": [4.047, 4.047, 22.85], "face": "(10-11)", "cells_in_the_ending": 2, "outer_planes_before_relaxing": "Rb, S₂ at 0.8 Å, Y₂ at 1.7 Å, S₂ at 2.7 Å", "on_the_relaxed_bare_face": "each element's outermost atom lies at a depth of 0.0 Å for Rb, 1.1 Å for S and 2.1 Å for Y", "note": "The lattice lengths are the unstrained crystal's, and the bare levels the strained film's.", "hse06_gap_eV": 3.22, "r2scan_rvv10_gap_without_spin_orbit_coupling_eV": 2.65, "spin_orbit_coupling_included": true, "bare_ionisation_energy_eV": 4.83, "bare_electron_affinity_eV": 1.61}, "fit": "2 cells of RbYS₂(10-11) on 4 of ScAlN₂(010), with [1-210] along [20-1], in 65.6 Å² and 176 atoms; the film is strained by +4.7% and +0.4% in the plane and −1.1% along its normal", "values": {"valence_offset_eV": -0.58, "conduction_offset_eV": -1.57, "work_of_separation_J_per_m2": 0.99, "shortest_distance_across_A": 2.2, "interface_dipole_eV": -0.27, "alignment": "staggered (type II), with the lower conduction edge in RbYS₂ and the higher valence edge in ScAlN₂"}, "standard_errors": {}, "definitions": {"valence_offset_eV": "The film's valence edge less the substrate's.", "conduction_offset_eV": "The film's conduction edge less the substrate's.", "work_of_separation_J_per_m2": "The energy to part the interface into two relaxed slabs, with the film still strained.", "shortest_distance_across_A": "The shortest distance between an atom of the substrate and one of the film.", "interface_dipole_eV": "How far joining raises the film's levels against the substrate's, from where a common vacuum level puts them."}, "search": ["the learned potential PET-MAD, with D3's dispersion, relaxed 32 placings, and has a work of separation of 1.05 J/m² for this one", "ScAlN₂ ends, before relaxing and in one cell of its face, in ScN, AlN at 1.0 Å, AlN at 2.8 Å", "RbYS₂(10-11) is made neutral by a partly filled outer plane, and ends, before relaxing and in 2 cells of its face, in Rb, S₂ at 0.8 Å, Y₂ at 1.7 Å, S₂ at 2.7 Å", "ScAlN₂'s indices are on its ordered cell's axes, and its (010) is the (10-10) face of its parent wurtzite"], "other_endings": [], "bonding": "shortest distance across 2.20 Å (Y–N, the film's atom first); contacts within 1.17 times their covalent radii and 0.7 Å of both atoms' shortest: Y–N 3.1 per nm² at 2.20–2.46 Å, S–Sc 7.6 per nm² at 2.62–3.01 Å, Rb–N 3.1 per nm² at 2.83–2.91 Å, Rb–Al 1.5 per nm² at 3.25 Å", "structure": {"cell_A": [[6.643, 4.934, 0.0], [-6.643, 4.934, 0.0], [0.0, 0.0, 57.6]], "symbols": "Sc N Al N N Al N Sc Sc N Al N N Al N Sc Sc N Al N N Al N Sc Sc N Al N N Al N Sc Sc N Al N N Al N Sc Sc N Al N N Al N Sc Sc N Al N N Al N Sc Sc N Al N N Al N Sc Sc N Al N N Al N Sc Sc N Al N N Al N Sc Sc N Al N N Al N Sc Sc N Al N N Al N Sc Sc N Al N N Al N Sc Sc N Al N N Al N Sc Sc N Al N N Al N Sc Sc N Al N N Al N Sc Rb S S Y Y S S Rb Rb S S Y Y S S Rb Rb S S Y Y S S Rb Rb S S Y Y S S Rb Rb S S Y Y S S Rb Rb S S Y Y S S Rb", "substrate_atoms": 128, "positions_from_the_learned_potential_A": [[-3.33, 4.9, 7.13], [3.32, 2.86, 7.15], [-1.67, 7.37, 7.99], [-1.67, 5.45, 8.13], [-1.67, 7.9, 9.8], [4.98, 4.84, 9.92], [-3.33, 5.24, 10.83], [3.32, 2.47, 10.88], [-3.32, 4.94, 12.94], [3.32, 2.77, 12.99], [-1.66, 7.31, 13.92], [-1.66, 5.43, 14.04], [-1.66, 7.9, 15.69], [4.98, 4.84, 15.81], [-3.32, 5.24, 16.74], [3.32, 2.47, 16.78], [-3.32, 4.94, 18.86], [3.32, 2.77, 18.91], [-1.66, 7.31, 19.84], [-1.66, 5.43, 19.95], [-1.66, 7.9, 21.61], [4.98, 4.84, 21.73], [-3.32, 5.24, 22.65], [3.32, 2.47, 22.7], [-3.34, 4.94, 24.78], [3.32, 2.76, 24.82], [-1.64, 7.28, 25.69], [-1.68, 5.4, 25.86], [-1.55, 7.94, 27.41], [5.05, 4.9, 27.6], [-3.34, 5.44, 28.63], [3.45, 2.76, 28.49], [-0.01, 9.84, 7.13], [-0.01, 2.86, 7.15], [1.65, 2.43, 7.99], [-4.99, 5.45, 8.13], [1.66, 2.97, 9.8], [1.66, 4.84, 9.92], [-0.0, 0.31, 10.83], [-0.0, 2.47, 10.88], [0.0, 0.0, 12.94], [0.0, 2.77, 12.99], [1.66, 2.38, 13.92], [-4.98, 5.43, 14.04], [1.66, 2.96, 15.69], [1.66, 4.84, 15.81], [0.0, 0.31, 16.74], [-0.0, 2.47, 16.78], [0.0, 0.0, 18.86], [0.0, 2.77, 18.91], [1.66, 2.38, 19.84], [-4.98, 5.43, 19.95], [1.66, 2.96, 21.61], [1.66, 4.84, 21.73], [0.0, 0.31, 22.65], [-0.0, 2.47, 22.7], [-6.63, 4.94, 24.77], [0.0, 2.78, 24.82], [1.65, 2.36, 25.74], [-4.99, 5.42, 25.9], [1.64, 2.95, 27.5], [1.63, 4.84, 27.53], [-0.04, 0.36, 28.68], [0.04, 2.52, 28.65], [-0.01, 4.9, 7.13], [-0.01, 7.8, 7.15], [1.65, 7.37, 7.99], [1.65, 5.45, 8.13], [1.66, 7.9, 9.8], [-4.99, 4.84, 9.92], [-0.0, 5.24, 10.83], [-0.0, 7.41, 10.88], [-0.0, 4.94, 12.94], [-0.0, 7.71, 12.99], [1.66, 7.31, 13.92], [1.66, 5.43, 14.04], [1.66, 7.9, 15.69], [-4.98, 4.84, 15.81], [0.0, 5.24, 16.74], [0.0, 7.4, 16.78], [-0.0, 4.94, 18.86], [-0.0, 7.71, 18.91], [1.66, 7.31, 19.84], [1.66, 5.43, 19.95], [1.66, 7.9, 21.61], [-4.98, 4.84, 21.73], [0.0, 5.24, 22.65], [0.0, 7.4, 22.7], [-0.01, 4.93, 24.75], [0.01, 7.7, 24.79], [1.67, 7.33, 25.72], [1.67, 5.45, 25.78], [1.68, 7.92, 27.5], [-4.99, 4.89, 27.71], [0.03, 5.22, 28.46], [0.01, 7.28, 28.59], [3.32, 4.9, 7.13], [-3.33, 2.86, 7.15], [-1.67, 2.43, 7.99], [4.98, 5.45, 8.13], [-1.67, 2.97, 9.8], [-1.67, 4.84, 9.92], [3.32, 5.24, 10.83], [-3.33, 2.47, 10.88], [3.32, 4.94, 12.94], [-3.32, 2.77, 12.99], [-1.66, 2.38, 13.92], [4.98, 5.43, 14.04], [-1.66, 2.96, 15.69], [-1.66, 4.84, 15.81], [3.32, 5.24, 16.74], [-3.32, 2.47, 16.78], [3.32, 4.94, 18.86], [-3.32, 2.77, 18.91], [-1.66, 2.38, 19.84], [4.98, 5.43, 19.95], [-1.66, 2.96, 21.61], [-1.66, 4.84, 21.73], [3.32, 5.24, 22.65], [-3.32, 2.47, 22.7], [3.35, 4.94, 24.76], [-3.31, 2.79, 24.82], [-1.66, 2.42, 25.77], [5.01, 5.48, 25.84], [-1.7, 2.96, 27.61], [-1.68, 4.87, 27.68], [3.32, 5.15, 28.44], [3.26, 7.27, 28.59], [1.07, 8.86, 50.47], [0.76, 5.88, 49.42], [-2.61, 3.34, 49.43], [-0.14, 3.56, 48.4], [3.22, 5.96, 48.35], [-0.65, 0.85, 47.71], [2.58, 3.35, 47.64], [-0.83, 7.5, 47.01], [-4.01, 5.08, 46.96], [-0.71, 4.27, 45.93], [2.64, 6.74, 45.91], [-1.32, 1.66, 45.1], [1.98, 4.15, 45.09], [4.63, 4.07, 44.2], [1.31, 1.6, 44.2], [-2.02, 5.79, 43.39], [1.3, 8.25, 43.39], [-2.02, 2.57, 42.58], [1.3, 5.03, 42.58], [3.97, 4.95, 41.68], [0.64, 2.49, 41.68], [-3.33, 7.34, 40.77], [-0.01, 9.81, 40.77], [-3.34, 4.13, 39.97], [-0.01, 6.59, 39.97], [3.3, 5.84, 39.16], [-0.02, 3.38, 39.16], [2.65, 3.3, 38.25], [-0.67, 0.83, 38.25], [-4.65, 5.69, 37.35], [-1.32, 8.15, 37.35], [1.99, 7.4, 36.54], [-1.33, 4.94, 36.54], [1.99, 4.18, 35.73], [-1.34, 1.72, 35.73], [1.37, 1.57, 34.87], [4.63, 4.11, 34.74], [0.62, 9.06, 33.88], [-2.79, 6.39, 33.85], [0.39, 6.04, 33.36], [-2.71, 3.24, 33.36], [0.93, 2.13, 31.29], [4.13, 5.33, 32.49], [6.23, 4.76, 31.03], [-3.54, 5.57, 30.83], [-1.59, 7.34, 30.64], [1.96, 8.09, 30.77], [1.73, 4.95, 30.77]], "relaxed_positions_A": [[-3.33, 4.9, 7.13], [3.32, 2.86, 7.15], [-1.67, 7.37, 7.99], [-1.67, 5.45, 8.13], [-1.67, 7.9, 9.8], [4.98, 4.84, 9.92], [-3.33, 5.24, 10.83], [3.32, 2.47, 10.88], [-3.32, 4.94, 12.94], [3.32, 2.77, 12.99], [-1.66, 7.31, 13.92], [-1.66, 5.43, 14.04], [-1.66, 7.9, 15.69], [4.98, 4.84, 15.81], [-3.32, 5.24, 16.74], [3.32, 2.47, 16.78], [-3.32, 4.94, 18.86], [3.32, 2.77, 18.91], [-1.66, 7.31, 19.84], [-1.66, 5.43, 19.95], [-1.66, 7.9, 21.61], [4.98, 4.84, 21.73], [-3.32, 5.24, 22.65], [3.32, 2.47, 22.7], [-3.33, 4.94, 24.78], [3.33, 2.77, 24.82], [-1.64, 7.28, 25.7], [-1.68, 5.4, 25.87], [-1.56, 7.92, 27.42], [5.05, 4.89, 27.61], [-3.34, 5.43, 28.63], [3.45, 2.75, 28.5], [-0.01, 9.84, 7.13], [-0.01, 2.86, 7.15], [1.65, 2.43, 7.99], [-4.99, 5.45, 8.13], [1.66, 2.97, 9.8], [1.66, 4.84, 9.92], [-0.0, 0.31, 10.83], [-0.0, 2.47, 10.88], [0.0, 0.0, 12.94], [0.0, 2.77, 12.99], [1.66, 2.38, 13.92], [-4.98, 5.43, 14.04], [1.66, 2.96, 15.69], [1.66, 4.84, 15.81], [0.0, 0.31, 16.74], [0.0, 2.47, 16.78], [0.0, 0.0, 18.86], [0.0, 2.77, 18.91], [1.66, 2.38, 19.84], [-4.98, 5.43, 19.95], [1.66, 2.96, 21.61], [1.66, 4.84, 21.73], [0.0, 0.31, 22.65], [0.0, 2.47, 22.7], [-6.63, 4.94, 24.77], [0.01, 2.78, 24.82], [1.66, 2.35, 25.74], [-4.99, 5.41, 25.9], [1.64, 2.94, 27.51], [1.63, 4.83, 27.54], [-0.04, 0.34, 28.68], [0.05, 2.49, 28.65], [-0.01, 4.9, 7.13], [-0.01, 7.8, 7.15], [1.65, 7.37, 7.99], [1.65, 5.45, 8.13], [1.66, 7.9, 9.8], [-4.99, 4.84, 9.92], [-0.0, 5.24, 10.83], [-0.0, 7.41, 10.88], [0.0, 4.94, 12.94], [0.0, 7.71, 12.99], [1.66, 7.31, 13.92], [1.66, 5.43, 14.04], [1.66, 7.9, 15.69], [-4.98, 4.84, 15.81], [0.0, 5.24, 16.74], [0.0, 7.4, 16.78], [0.0, 4.94, 18.86], [0.0, 7.71, 18.91], [1.66, 7.31, 19.84], [1.66, 5.43, 19.95], [1.66, 7.9, 21.61], [-4.98, 4.84, 21.73], [0.0, 5.24, 22.65], [0.0, 7.4, 22.7], [-0.01, 4.93, 24.76], [0.01, 7.71, 24.79], [1.67, 7.32, 25.72], [1.67, 5.44, 25.79], [1.69, 7.9, 27.5], [-4.98, 4.87, 27.72], [0.03, 5.23, 28.46], [0.02, 7.29, 28.6], [3.32, 4.9, 7.13], [-3.33, 2.86, 7.15], [-1.67, 2.43, 7.99], [4.98, 5.45, 8.13], [-1.67, 2.97, 9.8], [-1.67, 4.84, 9.92], [3.32, 5.24, 10.83], [-3.33, 2.47, 10.88], [3.32, 4.94, 12.94], [-3.32, 2.77, 12.99], [-1.66, 2.38, 13.92], [4.98, 5.43, 14.04], [-1.66, 2.96, 15.69], [-1.66, 4.84, 15.81], [3.32, 5.24, 16.74], [-3.32, 2.47, 16.78], [3.32, 4.94, 18.86], [-3.32, 2.77, 18.91], [-1.66, 2.38, 19.84], [4.98, 5.43, 19.95], [-1.66, 2.96, 21.61], [-1.66, 4.84, 21.73], [3.32, 5.24, 22.65], [-3.32, 2.47, 22.7], [3.35, 4.94, 24.77], [-3.3, 2.79, 24.82], [-1.65, 2.41, 25.78], [5.02, 5.47, 25.85], [-1.69, 2.95, 27.61], [-1.67, 4.87, 27.69], [3.33, 5.15, 28.43], [3.26, 7.26, 28.6], [1.06, 8.88, 50.49], [0.75, 5.9, 49.44], [-2.62, 3.36, 49.45], [-0.15, 3.58, 48.42], [3.2, 5.98, 48.37], [-0.66, 0.87, 47.73], [2.57, 3.37, 47.66], [-0.85, 7.52, 47.02], [-4.02, 5.1, 46.98], [-0.72, 4.29, 45.95], [2.63, 6.76, 45.93], [-1.33, 1.68, 45.12], [1.97, 4.16, 45.11], [4.62, 4.09, 44.22], [1.3, 1.62, 44.22], [-2.03, 5.81, 43.41], [1.29, 8.27, 43.41], [-2.04, 2.59, 42.6], [1.28, 5.05, 42.6], [3.95, 4.97, 41.7], [0.63, 2.51, 41.7], [-3.34, 7.36, 40.79], [-0.02, 9.83, 40.79], [-3.35, 4.15, 39.99], [-0.03, 6.61, 39.99], [3.29, 5.86, 39.18], [-0.03, 3.39, 39.18], [2.63, 3.31, 38.27], [-0.69, 0.85, 38.27], [-4.66, 5.71, 37.36], [-1.34, 8.17, 37.36], [1.98, 7.42, 36.56], [-1.35, 4.96, 36.56], [1.97, 4.2, 35.75], [-1.35, 1.74, 35.75], [1.35, 1.59, 34.9], [4.61, 4.13, 34.76], [0.6, 9.08, 33.89], [-2.81, 6.43, 33.87], [0.36, 6.06, 33.34], [-2.74, 3.26, 33.4], [0.9, 2.15, 31.26], [4.14, 5.37, 32.51], [6.22, 4.75, 31.05], [-3.56, 5.57, 30.82], [-1.6, 7.34, 30.65], [1.95, 8.07, 30.77], [1.76, 4.95, 30.78]], "largest_force_eV_per_A": 0.035}, "notes_on_the_results": {"warnings": ["RbYS₂'s bare levels, and so the dipole, are those of its partly filled plane, and may be far from a real surface's. So may the line-up, where the crystals hardly bond.", "The joined cell has rearranged, moving an atom of Rb in RbYS₂ by 2.2 Å, and another search could end elsewhere."]}, "run_times": ["structure search with the learned potential PET-MAD and D3 (176 atoms): 457 s on 16 vCPUs (AMD EPYC).", "r²SCAN+rVV10 potentials and edges of a bulk crystal in our DFT code, 2 runs (4 to 8 atoms): 4 to 6 s each on 16 vCPUs (AMD EPYC, Intel Xeon).", "HSE06 band edges of a bulk crystal in our DFT code, 2 runs (4 to 8 atoms): 5 to 7 s each on 16 vCPUs (AMD EPYC).", "r²SCAN+rVV10 relaxation of a slab in our DFT code, 3 runs (48 to 176 atoms): 37 to 180 s each on 16 vCPUs (AMD EPYC, Intel Xeon).", "r²SCAN+rVV10 single point of a slab in our DFT code, 3 runs (48 to 176 atoms): 29 to 714 s each on 16 vCPUs (AMD EPYC, Intel Xeon)."]}